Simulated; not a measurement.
{"material": "Pm-3m LuPd(111) on Pnma SrCaGe(001)", "family": "metals on semiconductors and insulators", "design": {"substrate": "SrCaGe", "film": "LuPd", "fit": 1}, "method": "One abrupt interface between two stoichiometric slabs in vacuum, at 0 K, with the film strained to the substrate. Indices are on the axes of each space group's standard setting. Each crystal was relaxed beforehand in r²SCAN+rVV10 in VASP. The learned potential PET-MAD ranked its faces and endings, and with D3 chose the arrangement, and but for magnetic metals and some other magnets set the film's thinning and inner displacements and each slab's far face, which DFT holds as they are. r²SCAN+rVV10 in our DFT code (PAW, 480 eV, dipole correction) relaxed up to 6 Å on each side of the interface, and the same atoms of each slab alone, for up to three pairs of endings. The values are those of the pair with the highest work of separation less the cost of its two cuts, which is the potential's less what the bare slabs gain in DFT. Band edges are those of the unstrained bulk crystals in HSE06, plus any spin–orbit shift from r²SCAN in VASP, lined up by the atoms' potentials in each slab's middle, and followed to the interface along any field there.", "check_against_measurements": {"summary": "The barriers were compared with published measurements on 249 pairs, whatever face was measured and with a pair's two barriers related by its measured gap, and were 0.45 eV off for electrons and 0.53 for holes (root mean square), with the largest misses on wide gaps. Their differences between two substrates under one metal beat predicting none, though for electrons only narrowly without the gaps of over 5 eV, but those between two metals on one substrate didn't: they were 0.44 eV off against 0.38, though 70% of those measured at 0.2 eV or more had the right sign. The works were compared with those of 62 pairs, mostly from liquid drops on ceramics or glass and then raised by 28% (the median by which the solid metals' calculated surface energies exceed their liquids' measured surface tensions), and were 0.76 J/m² too high on average, most of all on nitrides, SiC and diamond, and their differences were worse than predicting none (1.04 against 0.54 J/m²). The dipole is unchecked. Where two metals' barriers were calculated to differ by 0.65 eV or more, the measured difference was typically a third of that, so a ranking of metals is the calculation's, and may not hold in real contacts. The 25 electron barriers that were calculated at 0.6 eV or less, with 1.5 eV or more for holes, were 0.5 eV too low on average. About a fifth of the library was added after this comparison: most of its magnets, ordered alloys and semimetals, every crystal of over 24 atoms, and those with Pr, Nd or a noble gas. Eleven electron barriers with those metals, seven of them Cr's, were then 0.77 eV off, or 0.43 without Cr on BN, which was 2.2 eV too low. Three more were stopped unfinished.", "properties": {"electron barrier": {"bar": "missed, with an error in a change of substrate of 0.63 eV, against a bar of 0.40 and 1.31 for predicting no change", "least_change_taken_as_resolved": "0.65 eV"}, "hole barrier": {"bar": "missed, with an error in a change of substrate of 0.80 eV, against a bar of 0.40 and 1.71 for predicting no change", "least_change_taken_as_resolved": "0.8 eV"}}, "failed": {"a barrier's change between two metals on one substrate": "an error of 0.44 eV, against a bar of 0.40 and 0.38 for predicting no change", "work of separation": "an error in a change of 1.04 J/m², against a bar of 0.45 and 0.54 for predicting no change"}}, "known_limit": "Against measurements of liquid metals on crystals with a gap, this method's works of separation did worse than predicting no change. They are those of ideal, clean faces, and can be many times the measured ones, above all on diamond, SiC and nitrides. Where our DFT code holds a lanthanide's 4f shell in the core, it uses pslibrary's PAW files with an added f projector. That projector was set by agreement with VASP, so a repeat in VASP isn't wholly independent.", "warnings": ["The 4f electrons of Lu are held in the core, as for a trivalent atom, by pslibrary's PAW files with an added f projector that was set by agreement with VASP.", "Nothing tests how far the two crystals would react in time, or whether this interface could be grown. Other faces, endings or oxygen contents can give very different values."], "substrate": {"formula": "SrCaGe", "space_group": "Pnma", "lattice_lengths_A": [8.089, 4.923, 9.116], "face": "(001)", "cells_in_the_ending": 1, "outer_planes_before_relaxing": "Sr, CaGe at 0.8 Å, CaGe at 2.5 Å", "on_the_relaxed_bare_face": "each element's outermost atom lies at a depth of 0.0 Å for Sr, 0.8 Å for Ca and 0.8 Å for Ge", "hse06_gap_eV": 0.86, "r2scan_rvv10_gap_without_spin_orbit_coupling_eV": 0.73, "spin_orbit_coupling_included": true, "bare_ionisation_energy_eV": 2.68, "bare_electron_affinity_eV": 1.82}, "film": {"formula": "LuPd", "space_group": "Pm-3m", "lattice_lengths_A": [3.395, 3.395, 3.395], "face": "(111)", "cells_in_the_ending": 1, "outer_planes_before_relaxing": "Pd, Lu at 1.0 Å, Pd at 2.0 Å, Lu at 2.9 Å", "on_the_relaxed_bare_face": "each element's outermost atom lies at a depth of 0.0 Å for Pd and 0.5 Å for Lu", "note": "The lattice lengths are the unstrained crystal's, and the bare levels the strained film's.", "bare_work_function_eV": 3.92}, "fit": "2 cells of LuPd(111) on 1 of SrCaGe(001), with [10-1] along [010], in 39.8 Å² and 54 atoms; the film is strained by +2.5% and −2.7% in the plane and +0.4% along its normal", "values": {"electron_barrier_eV": 0.63, "hole_barrier_eV": 0.23, "work_of_separation_J_per_m2": 1.79, "shortest_distance_across_A": 2.84, "interface_dipole_eV": 1.47}, "standard_errors": {}, "definitions": {"electron_barrier_eV": "The substrate's conduction edge less the Fermi level.", "hole_barrier_eV": "The Fermi level less the substrate's valence edge.", "work_of_separation_J_per_m2": "The energy to part the interface into two relaxed slabs, with the film still strained.", "shortest_distance_across_A": "The shortest distance between an atom of the substrate and one of the film.", "interface_dipole_eV": "How far joining raises the film's levels against the substrate's, from where a common vacuum level puts them."}, "search": ["the learned potential PET-MAD, with D3's dispersion, relaxed 32 placings of 2 pairs of endings, and has a work of separation of 1.97 J/m² for this one", "SrCaGe ends, before relaxing and in one cell of its face, in Sr, CaGe at 0.8 Å, CaGe at 2.5 Å", "LuPd ends, before relaxing and in one cell of its face, in Pd, Lu at 1.0 Å, Pd at 2.0 Å, Lu at 2.9 Å"], "other_endings": ["in the same DFT with LuPd ending in Lu, Pd at 1.0 Å, Lu at 2.0 Å, Pd at 2.9 Å, which ranks 0.48 J/m² behind: electron barrier 0.11 eV, hole barrier 0.75 eV, dipole +0.85 eV and work of separation 1.32 J/m², with a bare work function of 2.78 eV for LuPd and Lu–Ge nearest across (its joined cell's furthest atom, of Lu, moved 0.49 Å; less sure, for a field in a slab)"], "bonding": "shortest distance across 2.84 Å (Lu–Ge, the film's atom first); contacts within 1.17 times their covalent radii and 0.7 Å of both atoms' shortest: Lu–Ge 2.5 per nm² at 2.84 Å, Pd–Ca 5.0 per nm² at 2.94–3.45 Å, Pd–Sr 10.0 per nm² at 3.20–3.39 Å, Lu–Sr 2.5 per nm² at 3.52 Å", "structure": {"cell_A": [[4.923, 0.0, 0.0], [0.0, 8.089, 0.0], [0.0, 0.0, 48.0]], "symbols": "Sr Ge Ca Ca Ge Sr Sr Ge Ca Ca Ge Sr Sr Ge Ca Ca Ge Sr Sr Ge Ca Ca Ge Sr Sr Ge Ca Ca Ge Sr Lu Pd Lu Pd Lu Pd Lu Pd Lu Pd Lu Pd Lu Pd Lu Pd Lu Pd Lu Pd Lu Pd Lu Pd", "substrate_atoms": 30, "positions_from_the_learned_potential_A": [[3.69, 3.72, 7.35], [1.23, 1.97, 8.18], [1.23, 7.1, 8.16], [3.69, 1.13, 9.65], [3.69, 6.14, 9.78], [1.23, 3.94, 10.58], [1.23, 7.97, 11.85], [3.69, 2.16, 12.54], [3.69, 5.24, 12.83], [1.23, 2.85, 14.18], [1.23, 5.93, 14.47], [3.69, 0.17, 15.13], [3.69, 4.22, 16.43], [1.23, 1.89, 17.09], [1.23, 6.89, 17.38], [3.69, 1.19, 18.74], [3.69, 6.2, 19.03], [1.23, 3.87, 19.69], [1.23, 7.91, 20.99], [3.69, 2.16, 21.65], [3.69, 5.24, 21.94], [1.23, 2.85, 23.3], [1.23, 5.93, 23.59], [3.7, 0.15, 24.3], [3.69, 4.12, 25.5], [1.22, 1.89, 26.17], [1.23, 7.02, 26.53], [3.68, 1.02, 28.09], [3.69, 6.14, 27.93], [1.21, 4.09, 28.54], [3.66, 0.24, 40.65], [3.65, 5.66, 39.63], [1.2, 7.01, 38.7], [3.66, 0.26, 37.86], [3.66, 5.66, 36.74], [1.2, 7.0, 35.78], [3.65, 0.25, 34.83], [3.64, 5.7, 33.77], [1.18, 6.94, 32.81], [3.66, 0.29, 32.03], [3.63, 5.83, 30.72], [1.14, 6.95, 29.83], [1.19, 4.29, 40.65], [1.19, 1.62, 39.63], [3.66, 2.96, 38.7], [1.2, 4.3, 37.86], [1.2, 1.61, 36.74], [3.66, 2.95, 35.78], [1.19, 4.31, 34.82], [1.19, 1.59, 33.77], [3.65, 3.01, 32.94], [1.19, 4.26, 31.87], [1.2, 1.46, 30.9], [3.66, 2.93, 30.31]], "relaxed_positions_A": [[3.69, 3.72, 7.35], [1.23, 1.97, 8.18], [1.23, 7.1, 8.16], [3.69, 1.13, 9.65], [3.69, 6.14, 9.78], [1.23, 3.94, 10.58], [1.23, 7.97, 11.85], [3.69, 2.16, 12.54], [3.69, 5.24, 12.83], [1.23, 2.85, 14.18], [1.23, 5.93, 14.47], [3.69, 0.17, 15.13], [3.69, 4.22, 16.43], [1.23, 1.89, 17.09], [1.23, 6.89, 17.38], [3.69, 1.19, 18.74], [3.69, 6.2, 19.03], [1.23, 3.87, 19.69], [1.23, 7.91, 20.99], [3.69, 2.16, 21.65], [3.69, 5.24, 21.94], [1.23, 2.85, 23.3], [1.23, 5.93, 23.59], [3.69, 0.16, 24.27], [3.69, 4.14, 25.47], [1.23, 1.89, 26.2], [1.24, 7.02, 26.5], [3.68, 1.03, 28.09], [3.71, 6.15, 27.92], [1.21, 4.1, 28.54], [3.64, 0.23, 40.67], [3.63, 5.65, 39.65], [1.18, 7.0, 38.71], [3.64, 0.25, 37.88], [3.64, 5.65, 36.75], [1.18, 6.98, 35.8], [3.64, 0.24, 34.81], [3.64, 5.67, 33.77], [1.17, 6.95, 32.83], [3.66, 0.29, 31.97], [3.62, 5.8, 30.74], [1.12, 6.98, 29.94], [1.18, 4.28, 40.67], [1.17, 1.61, 39.65], [3.64, 2.95, 38.71], [1.18, 4.29, 37.88], [1.18, 1.6, 36.75], [3.64, 2.94, 35.8], [1.18, 4.3, 34.81], [1.18, 1.58, 33.8], [3.65, 2.98, 32.93], [1.18, 4.28, 31.92], [1.2, 1.5, 30.92], [3.66, 2.94, 30.32]], "largest_force_eV_per_A": 0.017}, "run_times": ["structure search with the learned potential PET-MAD and D3 (54 atoms): 102 s on 16 vCPUs (AMD EPYC).", "r²SCAN+rVV10 potentials and edges of a bulk crystal in our DFT code (12 atoms): 16 s on 16 vCPUs (AMD EPYC).", "HSE06 band edges of a bulk crystal in our DFT code (12 atoms): 9 s on 16 vCPUs (AMD EPYC).", "r²SCAN+rVV10 relaxation of a slab in our DFT code, 4 runs (24 to 54 atoms): 38 to 827 s each on 16 vCPUs (AMD EPYC).", "r²SCAN+rVV10 single point of a slab in our DFT code, 4 runs (24 to 54 atoms): 43 to 1,130 s each on 16 vCPUs (AMD EPYC).", "r²SCAN+rVV10 relaxation of a slab in our DFT code (30 atoms): 20 s on 16 vCPUs (AMD EPYC).", "r²SCAN+rVV10 single point of a slab in our DFT code (30 atoms): 33 s on 16 vCPUs (AMD EPYC)."]}